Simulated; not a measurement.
{"material": "I-42d AgInSe₂(110) on I4₁/amd CaCrO₄(101)", "family": "junctions of semiconductors and insulators", "design": {"substrate": "CaCrO4", "film": "AgInSe2", "fit": 1}, "method": "One abrupt interface between two stoichiometric slabs in vacuum, at 0 K, with the film strained to the substrate. Indices are on the axes of each space group's standard setting. Each crystal was relaxed beforehand in r²SCAN+rVV10 in VASP. The learned potential PET-MAD ranked its faces and endings, and with D3 chose the arrangement, and but for magnetic metals and some other magnets set the film's thinning and inner displacements and each slab's far face, which DFT holds as they are. r²SCAN+rVV10 in our DFT code (PAW, 480 eV, dipole correction) relaxed up to 6 Å on each side of the interface, and the same atoms of each slab alone, for up to three pairs of endings. The values are those of the pair with the highest work of separation less the cost of its two cuts, which is the potential's less what the bare slabs gain in DFT. Band edges are those of the unstrained bulk crystals in HSE06, plus any spin–orbit shift from r²SCAN in VASP, lined up by the atoms' potentials in each slab's middle, and followed to the interface along any field there.", "check_against_measurements": {"summary": "The valence offsets were compared with published measurements on 103 pairs, whatever face was measured, and the conduction offsets on 40, many of them derived from measured gaps. They were 0.91 and 0.93 eV off (root mean square). Half of the valence offsets were within 0.38 eV, but 19 missed by over 1 eV, and the worst by 3.9 eV. Sorted afterwards, those with a face that is said to be made neutral by a partly filled plane, or with a warning of a field, did no better than predicting no change, and those with a gap of over 6 eV were about 1.2 eV off. The work and the dipole are unchecked. About a fifth of the library was added after this comparison: most of its magnets, ordered alloys and semimetals, every crystal of over 24 atoms, and those with Pr, Nd or a noble gas.", "properties": {"valence offset": {"bar": "missed, with a mean error in a change of 0.92 eV, against a bar of 0.35 and 1.76 for predicting no change", "least_change_taken_as_resolved": "0.95 eV"}, "conduction offset": {"bar": "missed, with a mean error in a change of 0.70 eV, against a bar of 0.35 and 1.42 for predicting no change", "least_change_taken_as_resolved": "0.95 eV"}}}, "known_limit": "Our DFT code often warns that a k-mesh, which is shifted off Γ, lacks the crystal's symmetry. For 107 bulk crystals with that warning, the HSE06 gaps were within 0.1 eV of VASP's. Its effect on the slabs is untested.", "warnings": ["Nothing tests how far the two crystals would react in time, or whether this interface could be grown. Other faces, endings or oxygen contents can give very different values."], "substrate": {"formula": "CaCrO4", "space_group": "I4_1/amd", "lattice_lengths_A": [7.217, 7.217, 6.256], "face": "(101)", "cells_in_the_ending": 1, "outer_planes_before_relaxing": "Ca, O₂ at 0.4 Å, O at 0.7 Å, CrO at 1.1 Å", "on_the_relaxed_bare_face": "each element's outermost atom lies at a depth of 0.0 Å for O, 0.0 Å for Ca and 0.7 Å for Cr", "hse06_gap_eV": 3.56, "r2scan_rvv10_gap_without_spin_orbit_coupling_eV": 2.47, "spin_orbit_coupling_included": false, "bare_ionisation_energy_eV": 6.81, "bare_electron_affinity_eV": 3.25}, "film": {"formula": "AgInSe2", "space_group": "I-42d", "lattice_lengths_A": [6.128, 6.128, 11.779], "face": "(110)", "cells_in_the_ending": 1, "outer_planes_before_relaxing": "AgInSe₂, AgInSe₂ at 2.2 Å", "on_the_relaxed_bare_face": "each element's outermost atom lies at a depth of 0.0 Å for Se, 1.1 Å for In and 1.1 Å for Ag", "note": "The lattice lengths are the unstrained crystal's, and the bare levels the strained film's.", "hse06_gap_eV": 0.88, "r2scan_rvv10_gap_without_spin_orbit_coupling_eV": 0.36, "spin_orbit_coupling_included": true, "bare_ionisation_energy_eV": 5.9, "bare_electron_affinity_eV": 5.02}, "fit": "2 cells of AgInSe₂(110) on 3 of CaCrO₄(101), with [1-1-1] along [010], in 103.4 Å² and 232 atoms; the film is strained by +3.8% and −2.5% in the plane and −0.1% along its normal", "values": {"valence_offset_eV": 2.78, "conduction_offset_eV": 0.1, "work_of_separation_J_per_m2": 0.46, "shortest_distance_across_A": 2.23, "interface_dipole_eV": 1.87, "alignment": "between types I and II, as the two conduction edges are nearly level"}, "standard_errors": {"work_of_separation_J_per_m2": 0.03, "valence_offset_eV": 0.15, "conduction_offset_eV": 0.15, "interface_dipole_eV": 1.31, "shortest_distance_across_A": 0.02}, "definitions": {"valence_offset_eV": "The film's valence edge less the substrate's.", "conduction_offset_eV": "The film's conduction edge less the substrate's.", "work_of_separation_J_per_m2": "The energy to part the interface into two relaxed slabs, with the film still strained.", "shortest_distance_across_A": "The shortest distance between an atom of the substrate and one of the film.", "interface_dipole_eV": "How far joining raises the film's levels against the substrate's, from where a common vacuum level puts them.", "standard_errors": "Rough allowances for tied endings, a field in a slab, charge in r²SCAN's bands or a semimetal's gap on the k-mesh. They aren't statistical, and leave out the method's own error."}, "search": ["the learned potential PET-MAD, with D3's dispersion, relaxed 32 placings of 2 pairs of endings, and has a work of separation of 0.48 J/m² for this one", "CaCrO₄ ends, before relaxing and in one cell of its face, in Ca, O₂ at 0.4 Å, O at 0.7 Å, CrO at 1.1 Å", "AgInSe₂ ends, before relaxing and in one cell of its face, in AgInSe₂, AgInSe₂ at 2.2 Å"], "other_endings": ["in the same DFT with CaCrO₄ ending in O, CrO at 1.7 Å, O₂ at 2.4 Å, Ca at 2.8 Å, which ranks 0.00 J/m² behind: valence offset +3.07 eV, conduction offset +0.39 eV, dipole −0.76 eV and work of separation 0.52 J/m², with a bare ionisation energy of 9.73 eV for CaCrO₄ and In–O nearest across (its joined cell's furthest atom, of Ag, moved 1.26 Å; less sure, for charge in r²SCAN's own bands and a rearranged joined cell)", "another pair of endings ties with the first, in this ranking or in the potential's alone, so its values could have come first"], "bonding": "shortest distance across 2.23 Å (In–O, the film's atom first); contacts within 1.17 times their covalent radii and 0.7 Å of both atoms' shortest: In–O 2.9 per nm² at 2.23–2.42 Å, Se–Ca 2.9 per nm² at 2.88–2.89 Å, Ag–Ca 1.0 per nm² at 3.43 Å", "structure": {"cell_A": [[-4.351, 5.758, 0.0], [-9.255, -11.516, 0.0], [0.0, 0.0, 56.0]], "symbols": "Ca O O O O Cr Cr O O O O Ca Ca O O O O Cr Cr O O O O Ca Ca O O O O Cr Cr O O O O Ca Ca O O O O Cr Cr O O O O Ca Ca O O O O Cr Cr O O O O Ca Ca O O O O Cr Cr O O O O Ca Ca O O O O Cr Cr O O O O Ca Ca O O O O Cr Cr O O O O Ca Ca O O O O Cr Cr O O O O Ca Ca O O O O Cr Cr O O O O Ca Ca O O O O Cr Cr O O O O Ca Ca O O O O Cr Cr O O O O Ca Se Ag In Se Se Ag In Se Se Ag In Se Se Ag In Se Se Ag In Se Se Ag In Se Se Ag In Se Se Ag In Se Se Ag In Se Se Ag In Se Se Ag In Se Se Ag In Se Se Ag In Se Se Ag In Se Se Ag In Se Se Ag In Se Se Ag In Se Se Ag In Se Se Ag In Se Se Ag In Se Se Ag In Se Se Ag In Se", "substrate_atoms": 144, "positions_from_the_learned_potential_A": [[-6.79, -5.12, 7.32], [-6.83, 2.22, 7.3], [-4.1, -1.42, 7.29], [-1.02, -0.76, 7.81], [-5.07, -3.84, 7.96], [-3.75, -2.83, 8.03], [-0.81, -0.61, 9.41], [-7.11, -5.37, 9.54], [-3.49, -2.63, 9.64], [-8.12, 0.03, 10.14], [-6.54, -2.06, 10.13], [-5.39, -4.08, 10.52], [-2.46, -1.86, 11.69], [-4.12, -0.23, 12.12], [-5.69, 1.86, 12.12], [-4.34, -3.28, 12.45], [-0.76, -0.58, 12.79], [-7.07, -5.34, 12.89], [-4.07, -3.08, 14.07], [-2.76, -2.08, 14.16], [-6.81, -5.14, 14.51], [-5.39, -2.43, 14.83], [-3.81, -4.52, 14.83], [-1.08, -0.82, 15.25], [-5.71, -4.31, 16.43], [-5.75, 3.06, 16.85], [-2.98, -0.61, 16.85], [-7.61, -5.75, 17.17], [-4.03, -3.05, 17.52], [-2.72, -2.05, 17.61], [-7.34, -5.55, 18.79], [-6.03, -4.55, 18.89], [-2.45, -1.85, 19.23], [-7.03, 0.86, 19.56], [-5.45, -1.23, 19.56], [-4.34, -3.28, 19.96], [-1.36, -1.04, 21.13], [-4.7, -5.2, 21.6], [-6.26, -3.09, 21.47], [-3.47, -2.37, 22.11], [-7.38, -5.46, 22.15], [-6.03, -4.5, 22.26], [-2.99, -2.29, 23.67], [-1.59, -1.42, 23.62], [-5.87, -4.24, 23.84], [-4.06, -1.48, 24.69], [-7.09, 2.0, 24.27], [-7.76, -5.6, 24.44], [-5.15, 0.63, 7.32], [-10.1, -9.3, 7.3], [-11.72, -7.18, 7.29], [-8.64, -6.52, 7.81], [-3.44, 1.91, 7.96], [-11.37, -8.59, 8.03], [-8.43, -6.37, 9.41], [-5.47, 0.39, 9.54], [-11.12, -8.39, 9.64], [-2.13, 0.03, 10.14], [-4.91, 3.7, 10.13], [-3.76, 1.68, 10.52], [-10.08, -7.62, 11.69], [-11.74, -5.99, 12.12], [-8.96, -9.66, 12.12], [-2.7, 2.48, 12.45], [-8.38, -6.34, 12.79], [-5.43, 0.42, 12.89], [-2.44, 2.68, 14.07], [-10.38, -7.84, 14.16], [-5.17, 0.62, 14.51], [-3.76, 3.33, 14.83], [-2.18, 1.24, 14.83], [-8.7, -6.58, 15.25], [-4.07, 1.44, 16.43], [-9.02, -8.46, 16.85], [-10.6, -6.37, 16.85], [-5.97, 0.01, 17.17], [-2.4, 2.71, 17.52], [-10.34, -7.81, 17.61], [-5.71, 0.21, 18.79], [-4.39, 1.2, 18.89], [-10.07, -7.61, 19.23], [-1.04, 0.86, 19.56], [-3.81, 4.52, 19.56], [-2.71, 2.47, 19.96], [-9.03, -6.8, 21.15], [-3.03, 0.57, 21.51], [-4.67, 2.63, 21.47], [-10.83, -8.33, 21.96], [-5.66, 0.16, 22.17], [-4.37, 1.2, 22.22], [-10.71, -8.0, 23.57], [-9.47, -6.91, 23.66], [-4.11, 1.43, 23.79], [-12.09, -7.33, 24.11], [-10.39, -9.34, 24.46], [-5.97, -0.02, 24.44], [-12.77, -5.12, 7.32], [-8.47, -3.54, 7.3], [-10.09, -1.42, 7.29], [-7.01, -0.76, 7.81], [-11.06, -3.84, 7.96], [-9.74, -2.83, 8.03], [-6.8, -0.61, 9.41], [-13.09, -5.37, 9.54], [-9.48, -2.63, 9.64], [-9.75, -5.73, 10.14], [-8.18, -7.82, 10.13], [-11.38, -4.08, 10.52], [-8.45, -1.86, 11.69], [-5.75, -5.99, 12.12], [-7.33, -3.9, 12.12], [-10.32, -3.28, 12.45], [-6.75, -0.58, 12.79], [-13.05, -5.34, 12.89], [-10.06, -3.08, 14.07], [-8.74, -2.08, 14.16], [-12.79, -5.14, 14.51], [-7.03, -8.19, 14.83], [-9.8, -4.52, 14.83], [-7.07, -0.82, 15.25], [-11.7, -4.31, 16.43], [-7.39, -2.7, 16.85], [-8.96, -0.61, 16.85], [-13.59, -5.75, 17.17], [-10.02, -3.05, 17.52], [-8.7, -2.05, 17.61], [-13.33, -5.55, 18.79], [-12.01, -4.55, 18.89], [-8.44, -1.85, 19.23], [-8.66, -4.9, 19.56], [-7.08, -6.99, 19.56], [-10.32, -3.28, 19.96], [-7.36, -1.05, 21.13], [-10.69, -5.15, 21.61], [-7.79, -8.75, 21.65], [-9.19, -2.67, 22.1], [-8.96, -11.12, 22.17], [-11.96, -4.45, 22.36], [-9.07, -2.27, 23.68], [-7.69, -1.41, 23.81], [-11.76, -4.32, 24.01], [-5.97, -7.12, 24.08], [-9.11, -3.63, 24.75], [-0.13, 0.09, 24.43], [-7.18, -7.36, 48.71], [-11.19, -3.91, 47.59], [-5.7, -5.66, 47.63], [-12.82, -6.04, 48.18], [-10.47, -8.83, 46.07], [-8.23, -7.18, 46.33], [-7.4, -2.72, 46.05], [-9.22, -4.61, 46.01], [-12.71, -5.99, 43.94], [-5.21, -5.7, 43.91], [-10.74, -4.28, 43.93], [-7.16, -7.53, 43.92], [-9.34, -4.63, 41.78], [-7.37, -2.82, 41.77], [-8.57, -7.13, 41.75], [-10.52, -8.88, 41.74], [-7.12, -7.44, 39.61], [-10.78, -4.26, 39.59], [-5.17, -5.68, 39.6], [-12.74, -6.07, 39.57], [-10.56, -8.95, 37.45], [-8.6, -7.14, 37.44], [-7.34, -2.81, 37.42], [-9.29, -4.56, 37.41], [-12.69, -6.0, 35.28], [-5.2, -5.7, 35.26], [-10.75, -4.24, 35.28], [-7.16, -7.51, 35.24], [-9.34, -4.63, 33.12], [-7.37, -2.82, 33.11], [-8.57, -7.13, 33.09], [-10.52, -8.88, 33.08], [-7.07, -7.5, 31.01], [-10.57, -4.39, 30.72], [-5.21, -5.65, 30.97], [-12.66, -6.04, 31.0], [-10.56, -8.84, 28.78], [-8.75, -6.82, 29.11], [-7.4, -2.74, 28.78], [-9.37, -4.35, 28.39], [-12.32, -5.94, 26.91], [-2.96, 2.87, 26.61], [-10.85, -3.81, 26.09], [-7.69, -7.4, 26.7], [-4.73, 1.27, 48.71], [-4.39, -1.03, 47.59], [-3.24, 2.97, 47.63], [-6.01, -3.16, 48.18], [-8.02, -0.2, 46.07], [-5.78, 1.45, 46.33], [-0.6, 0.16, 46.05], [-2.42, -1.74, 46.01], [-5.91, -3.11, 43.94], [-2.76, 2.94, 43.91], [-3.94, -1.4, 43.93], [-4.7, 1.11, 43.92], [-2.53, -1.75, 41.78], [-0.57, 0.06, 41.77], [-6.12, 1.51, 41.75], [-8.07, -0.24, 41.74], [-4.66, 1.2, 39.61], [-3.97, -1.38, 39.59], [-2.72, 2.95, 39.6], [-5.94, -3.19, 39.57], [-8.11, -0.31, 37.45], [-6.15, 1.5, 37.44], [-0.54, 0.07, 37.42], [-2.49, -1.68, 37.41], [-5.89, -3.12, 35.28], [-2.75, 2.94, 35.26], [-3.94, -1.36, 35.28], [-4.71, 1.13, 35.24], [-2.53, -1.75, 33.12], [-0.57, 0.06, 33.11], [-6.12, 1.51, 33.09], [-8.07, -0.24, 33.08], [-4.49, 1.05, 31.13], [-3.8, -1.6, 30.74], [-2.71, 2.96, 30.93], [-5.95, -3.14, 30.93], [-8.11, -0.21, 28.84], [-6.06, 1.41, 29.12], [-0.39, 0.25, 28.83], [-2.17, -1.71, 28.68], [-5.94, -3.07, 26.7], [-5.85, -5.72, 27.28], [-4.05, -1.32, 26.96], [-4.83, 1.09, 26.84]], "relaxed_positions_A": [[-6.79, -5.12, 7.32], [-6.83, 2.22, 7.3], [-4.1, -1.42, 7.29], [-1.02, -0.76, 7.81], [-5.07, -3.84, 7.96], [-3.75, -2.83, 8.03], [-0.81, -0.61, 9.41], [-7.11, -5.37, 9.54], [-3.49, -2.63, 9.64], [-8.12, 0.03, 10.14], [-6.54, -2.06, 10.13], [-5.39, -4.08, 10.52], [-2.46, -1.86, 11.69], [-4.12, -0.23, 12.12], [-5.69, 1.86, 12.12], [-4.34, -3.28, 12.45], [-0.76, -0.58, 12.79], [-7.07, -5.34, 12.89], [-4.07, -3.08, 14.07], [-2.76, -2.08, 14.16], [-6.81, -5.14, 14.51], [-5.39, -2.43, 14.83], [-3.81, -4.52, 14.83], [-1.08, -0.82, 15.25], [-5.71, -4.31, 16.43], [-5.75, 3.06, 16.85], [-2.98, -0.61, 16.85], [-7.61, -5.75, 17.17], [-4.03, -3.05, 17.52], [-2.72, -2.05, 17.61], [-7.34, -5.55, 18.79], [-6.03, -4.55, 18.89], [-2.45, -1.85, 19.23], [-7.03, 0.86, 19.56], [-5.45, -1.23, 19.56], [-4.34, -3.28, 19.98], [-1.37, -1.04, 21.15], [-4.7, -5.19, 21.57], [-6.25, -3.08, 21.46], [-3.45, -2.36, 22.09], [-7.39, -5.45, 22.13], [-6.03, -4.5, 22.24], [-2.99, -2.27, 23.65], [-1.59, -1.4, 23.62], [-5.87, -4.25, 23.83], [-4.07, -1.47, 24.65], [-7.08, 2.02, 24.26], [-7.76, -5.58, 24.43], [-5.15, 0.63, 7.32], [-10.1, -9.3, 7.3], [-11.72, -7.18, 7.29], [-8.64, -6.52, 7.81], [-3.44, 1.91, 7.96], [-11.37, -8.59, 8.03], [-8.43, -6.37, 9.41], [-5.47, 0.39, 9.54], [-11.12, -8.39, 9.64], [-2.13, 0.03, 10.14], [-4.91, 3.7, 10.13], [-3.76, 1.68, 10.52], [-10.08, -7.62, 11.69], [-11.74, -5.99, 12.12], [-8.96, -9.66, 12.12], [-2.7, 2.48, 12.45], [-8.38, -6.34, 12.79], [-5.43, 0.42, 12.89], [-2.44, 2.68, 14.07], [-10.38, -7.84, 14.16], [-5.17, 0.62, 14.51], [-3.76, 3.33, 14.83], [-2.18, 1.24, 14.83], [-8.7, -6.58, 15.25], [-4.07, 1.44, 16.43], [-9.02, -8.46, 16.85], [-10.6, -6.37, 16.85], [-5.97, 0.01, 17.17], [-2.4, 2.71, 17.52], [-10.34, -7.81, 17.61], [-5.71, 0.21, 18.79], [-4.39, 1.2, 18.89], [-10.07, -7.61, 19.23], [-1.04, 0.86, 19.56], [-3.81, 4.52, 19.56], [-2.71, 2.47, 19.97], [-9.03, -6.8, 21.16], [-3.04, 0.57, 21.5], [-4.67, 2.63, 21.45], [-10.81, -8.33, 21.93], [-5.68, 0.17, 22.17], [-4.38, 1.21, 22.21], [-10.72, -7.98, 23.54], [-9.47, -6.9, 23.64], [-4.12, 1.44, 23.78], [-12.1, -7.3, 24.05], [-10.41, -9.32, 24.46], [-5.97, -0.0, 24.44], [-12.77, -5.12, 7.32], [-8.47, -3.54, 7.3], [-10.09, -1.42, 7.29], [-7.01, -0.76, 7.81], [-11.06, -3.84, 7.96], [-9.74, -2.83, 8.03], [-6.8, -0.61, 9.41], [-13.09, -5.37, 9.54], [-9.48, -2.63, 9.64], [-9.75, -5.73, 10.14], [-8.18, -7.82, 10.13], [-11.38, -4.08, 10.52], [-8.45, -1.86, 11.69], [-5.75, -5.99, 12.12], [-7.33, -3.9, 12.12], [-10.32, -3.28, 12.45], [-6.75, -0.58, 12.79], [-13.05, -5.34, 12.89], [-10.06, -3.08, 14.07], [-8.74, -2.08, 14.16], [-12.79, -5.14, 14.51], [-7.03, -8.19, 14.83], [-9.8, -4.52, 14.83], [-7.07, -0.82, 15.25], [-11.7, -4.31, 16.43], [-7.39, -2.7, 16.85], [-8.96, -0.61, 16.85], [-13.59, -5.75, 17.17], [-10.02, -3.05, 17.52], [-8.7, -2.05, 17.61], [-13.33, -5.55, 18.79], [-12.01, -4.55, 18.89], [-8.44, -1.85, 19.23], [-8.66, -4.9, 19.56], [-7.08, -6.99, 19.56], [-10.32, -3.28, 19.98], [-7.37, -1.05, 21.15], [-10.71, -5.15, 21.59], [-7.78, -8.75, 21.64], [-9.19, -2.66, 22.07], [-8.99, -11.1, 22.17], [-11.97, -4.45, 22.35], [-9.08, -2.26, 23.65], [-7.7, -1.39, 23.79], [-11.75, -4.32, 23.99], [-5.99, -7.13, 24.07], [-9.1, -3.62, 24.72], [-0.13, 0.12, 24.44], [-7.14, -7.36, 48.71], [-11.16, -3.91, 47.59], [-5.66, -5.66, 47.64], [-12.78, -6.04, 48.19], [-10.43, -8.83, 46.08], [-8.19, -7.18, 46.34], [-7.37, -2.72, 46.05], [-9.18, -4.61, 46.01], [-12.68, -5.99, 43.94], [-5.18, -5.7, 43.91], [-10.71, -4.27, 43.93], [-7.12, -7.53, 43.92], [-9.3, -4.63, 41.78], [-7.34, -2.82, 41.77], [-8.53, -7.13, 41.75], [-10.48, -8.88, 41.74], [-7.08, -7.44, 39.62], [-10.74, -4.26, 39.59], [-5.13, -5.68, 39.61], [-12.7, -6.07, 39.58], [-10.52, -8.95, 37.45], [-8.56, -7.14, 37.44], [-7.31, -2.81, 37.42], [-9.26, -4.56, 37.41], [-12.65, -6.0, 35.29], [-5.16, -5.7, 35.26], [-10.71, -4.24, 35.28], [-7.12, -7.51, 35.25], [-9.3, -4.63, 33.13], [-7.34, -2.82, 33.11], [-8.53, -7.13, 33.09], [-10.48, -8.88, 33.08], [-7.04, -7.48, 31.0], [-10.58, -4.36, 30.77], [-5.18, -5.64, 31.0], [-12.64, -6.05, 30.99], [-10.49, -8.85, 28.79], [-8.67, -6.82, 29.07], [-7.37, -2.74, 28.81], [-9.35, -4.35, 28.43], [-12.27, -5.96, 26.9], [-2.88, 2.86, 26.65], [-10.8, -3.82, 26.15], [-7.62, -7.38, 26.67], [-4.69, 1.27, 48.71], [-4.35, -1.03, 47.59], [-3.21, 2.97, 47.64], [-5.98, -3.16, 48.19], [-7.98, -0.2, 46.08], [-5.74, 1.45, 46.34], [-0.56, 0.16, 46.05], [-2.38, -1.74, 46.01], [-5.87, -3.11, 43.94], [-2.72, 2.94, 43.91], [-3.9, -1.4, 43.93], [-4.67, 1.11, 43.92], [-2.5, -1.75, 41.78], [-0.53, 0.06, 41.77], [-6.08, 1.51, 41.75], [-8.03, -0.24, 41.74], [-4.63, 1.2, 39.62], [-3.94, -1.38, 39.59], [-2.68, 2.95, 39.61], [-5.9, -3.19, 39.58], [-8.07, -0.31, 37.45], [-6.11, 1.5, 37.44], [-0.5, 0.07, 37.42], [-2.45, -1.68, 37.41], [-5.85, -3.12, 35.29], [-2.71, 2.94, 35.26], [-3.9, -1.36, 35.28], [-4.67, 1.13, 35.25], [-2.5, -1.75, 33.13], [-0.53, 0.06, 33.11], [-6.08, 1.51, 33.09], [-8.03, -0.24, 33.08], [-4.47, 1.08, 31.1], [-3.74, -1.55, 30.74], [-2.67, 2.95, 30.94], [-5.89, -3.12, 30.93], [-8.12, -0.23, 28.84], [-6.04, 1.36, 29.07], [-0.35, 0.24, 28.82], [-2.13, -1.74, 28.64], [-5.95, -3.05, 26.69], [-5.82, -5.67, 27.26], [-4.04, -1.33, 26.96], [-4.75, 1.09, 26.81]], "largest_force_eV_per_A": 0.063}, "run_times": ["structure search with the learned potential PET-MAD and D3 (232 atoms): 609 s on 16 vCPUs (AMD EPYC).", "r²SCAN+rVV10 potentials and edges of a bulk crystal in our DFT code, 2 runs (8 to 12 atoms): 6 to 7 s each on 16 vCPUs (AMD EPYC, Intel Xeon).", "HSE06 band edges of a bulk crystal in our DFT code, 2 runs (8 to 12 atoms): 11 to 14 s each on 16 vCPUs (AMD EPYC, Intel Xeon).", "r²SCAN+rVV10 relaxation of a slab in our DFT code, 5 runs (88 to 232 atoms): 76 to 991 s each on 16 vCPUs (AMD EPYC).", "r²SCAN+rVV10 single point of a slab in our DFT code, 5 runs (88 to 232 atoms): 61 to 659 s each on 16 vCPUs (AMD EPYC, Intel Xeon)."]}